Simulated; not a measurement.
{"formula": "Ta2O3(SeO3)2", "space_group": "P2_1/c", "property": "orbital make-up of the electronic states", "method": {"name": "r²SCAN, with Löwdin's projections of the states", "program": "our DFT code", "known_error": "In our tests on 61 crystals, our DFT code and VASP agreed within 0.05 eV on a centre and 1 point on a share nine times in ten, but another choice of orbitals often changes a share by 10 to 60% of itself, and typically moves a centre by 0.1 eV, or by 0.3 for an early metal's d and 0.7 for a metal's p."}, "notes": ["Our DFT code projects the states on free atoms' orbitals, made orthogonal by Löwdin's method, and our own script averages over energy, so counts and shares are approximate.", "A shell's centre is the mean energy of the middle 80% of its filled states, over all its element's atoms, and its marks are the means around their 10% and 90% points. Its count includes its share of the bonds, so a formally empty shell has one too.", "What a shell has below the lowest energy that is counted, as in the 2s bands of N, O and F, is left out, so its count can be short.", "Energies are from the valence-band top, and states are counted down to −12 eV. A shell may have gaps between its marks, so its centre is a mean and needn't be a level. Weight in a distant band can pull a mark far out, and the centre too.", "The shares of the highest filled and the lowest empty state are means over any states that are degenerate with them. Those within 0.3 eV can differ, since a flatter band nearby can outweigh that state.", "The rest of the states lies in shells that aren't named, such as most elements' outer s, or in no orbital, as between the atoms. Most metals' empty p shells aren't projected on, so their neighbours' counts and shares take in part of that weight.", "These states are calculated without spin–orbit coupling, which would split Se 4p and Ta 5d.", "The remaining notes are on the crystal's structure and ground state.", "In a wide-gap oxide of Ti, V, Nb, Ta, Mo or W, the gap in r²SCAN is typically 0 to 15% below the measured edge of absorption, by our tests."], "values": {"filled_shells": {"Ta 5d": {"electrons_per_atom": 2.3, "centre_eV": -3.84, "lower_mark_eV": -6.4, "upper_mark_eV": -1.8}, "Se 4p": {"electrons_per_atom": 2.0, "centre_eV": -4.78, "lower_mark_eV": -6.4, "upper_mark_eV": -1.1}, "O 2p": {"electrons_per_atom": 4.9, "centre_eV": -2.55, "lower_mark_eV": -5.9, "upper_mark_eV": -0.5}}, "shares_within_0.3_eV_of_the_valence_band_top_percent": {"O 2p": 84, "Se 4p": 7, "Ta 5d": 1, "the rest": 8}, "shares_within_0.3_eV_of_the_conduction_band_bottom_percent": {"Ta 5d": 77, "O 2p": 10, "Se 4p": 8, "the rest": 4}, "shares_of_the_highest_filled_state_percent": {"O 2p": 81, "Se 4p": 8, "Ta 5d": 1, "the rest": 10}, "shares_of_the_lowest_empty_state_percent": {"Ta 5d": 77, "Se 4p": 11, "O 2p": 8, "the rest": 5}}, "structure": {"cell": {"a": 7.194, "b": 7.455, "c": 14.436, "beta": 103.2}, "sites": [["Ta", "4e", 0.0529, 0.2032, 0.9317], ["Ta", "4e", 0.3712, 0.0035, 0.6011], ["Se", "4e", 0.1443, 0.6169, 0.8114], ["Se", "4e", 0.443, 0.0674, 0.8367], ["O", "2a", 0, 0, 0], ["O", "2d", 0.5, 0, 0.5], ["O", "4e", 0.0952, 0.5863, 0.6916], ["O", "4e", 0.1201, 0.0972, 0.3474], ["O", "4e", 0.1667, 0.6631, 0.0552], ["O", "4e", 0.2175, 0.1989, 0.5433], ["O", "4e", 0.2842, 0.0601, 0.9066], ["O", "4e", 0.2914, 0.0481, 0.726], ["O", "4e", 0.3861, 0.6433, 0.8283], ["O", "4e", 0.4833, 0.21, 0.3338]], "relaxed_in": "r²SCAN", "starting_structure": "a guess, made by putting other elements into another crystal's structure, and relaxing or resizing it with learned potentials"}, "ground_state": {"method": "r²SCAN", "program": "our DFT code", "energy_above_hull_meV_per_atom": 0, "magnetic_order": "none"}, "run_times": {"this_property": ["Our DFT code, r²SCAN single point with density of states (52 atoms, 48 k-points, 256-point k-mesh for the density of states): 3.5 min on 16 vCPUs (AMD EPYC)."]}}